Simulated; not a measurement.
{"series": "The (111) films of Cu (fcc), with F on the upper face", "what_changes": "the thickness", "about": "These values are gathered from the members' own records, and the series may have further members that aren't given here. A pair of members is compared in the methods that have both. The methods disagree on it if two put it in opposite orders, each by more than any stated margin, and it's otherwise too close to tell if one is within that margin. Signs are counted likewise. A percentage is null where the mean size is within the margin. Agreement between methods doesn't show that they're right.", "quantities": [{"quantity": "the ballistic conductance per area along [10-1], in 1/(fΩ m²)", "methods_and_checks": ["Plane-wave DFT in VASP, for perfect, free-standing cuts through the crystal, relaxed in r²SCAN, and scaled to each other method's lattice. The cover has one atom in every 2 repeats of the bare film, or 9.0 per nm². It's perfectly ordered, so it changes the bands but scatters nothing. Its atoms lie 2.5 Å apart, in rows that are 4.4 Å apart and run at 60° to [10-1] and 30° to [1-21]. Sizes are nominal. The ballistic conductance counts the open channels at 300 K, and isn't a resistivity. It hasn't been checked against measurements."], "members": [{"member": "0.62 nm, of Cu6F", "r²SCAN": 0.782, "PBEsol": 0.787, "RPBE": 0.742}, {"member": "1.24 nm, of Cu12F", "r²SCAN": 0.869, "PBEsol": 0.876, "RPBE": 0.824}, {"member": "1.86 nm, of Cu18F", "r²SCAN": 0.878, "PBEsol": 0.881, "RPBE": 0.84}, {"member": "3.10 nm, of Cu30F", "r²SCAN": 0.899, "PBEsol": 0.908, "RPBE": 0.889}], "agreement": {"margin": 0.04, "all methods": {"on_each_member's_sign": {"agree": 4, "disagree": 0}, "on_each_pair's_order": {"agree": 3, "disagree": 0, "too_close_to_tell": 3}}, "PBEsol against r²SCAN": {"on_each_member's_sign": {"agree": 4, "disagree": 0}, "on_each_pair's_order": {"agree": 3, "disagree": 0, "too_close_to_tell": 3}, "mean_difference": 0.006, "mean_absolute_difference_as_percent_of_the_mean_size": 0.7, "mean_absolute_difference_in_changes_between_members_as_percent_of_their_mean_size": 5.6}, "RPBE against r²SCAN": {"on_each_member's_sign": {"agree": 4, "disagree": 0}, "on_each_pair's_order": {"agree": 3, "disagree": 0, "too_close_to_tell": 3}, "mean_difference": -0.0333, "mean_absolute_difference_as_percent_of_the_mean_size": 3.9, "mean_absolute_difference_in_changes_between_members_as_percent_of_their_mean_size": 29.7}}}, {"quantity": "the ballistic conductance per area along [1-21], in 1/(fΩ m²)", "methods_and_checks": ["Plane-wave DFT in VASP, for perfect, free-standing cuts through the crystal, relaxed in r²SCAN, and scaled to each other method's lattice. The cover has one atom in every 2 repeats of the bare film, or 9.0 per nm². It's perfectly ordered, so it changes the bands but scatters nothing. Its atoms lie 2.5 Å apart, in rows that are 4.4 Å apart and run at 60° to [10-1] and 30° to [1-21]. Sizes are nominal. The ballistic conductance counts the open channels at 300 K, and isn't a resistivity. It hasn't been checked against measurements."], "members": [{"member": "0.62 nm, of Cu6F", "r²SCAN": 0.965, "PBEsol": 0.974, "RPBE": 0.911}, {"member": "1.24 nm, of Cu12F", "r²SCAN": 0.983, "PBEsol": 0.991, "RPBE": 0.929}, {"member": "1.86 nm, of Cu18F", "r²SCAN": 0.986, "PBEsol": 0.995, "RPBE": 0.934}, {"member": "3.10 nm, of Cu30F", "r²SCAN": 0.991, "PBEsol": 1.0, "RPBE": 0.96}], "agreement": {"margin": 0.03, "all methods": {"on_each_member's_sign": {"agree": 4, "disagree": 0}, "on_each_pair's_order": {"agree": 0, "disagree": 0, "too_close_to_tell": 6}}, "PBEsol against r²SCAN": {"on_each_member's_sign": {"agree": 4, "disagree": 0}, "on_each_pair's_order": {"agree": 0, "disagree": 0, "too_close_to_tell": 6}, "mean_difference": 0.00875, "mean_absolute_difference_as_percent_of_the_mean_size": 0.9, "mean_absolute_difference_in_changes_between_members_as_percent_of_their_mean_size": null}, "RPBE against r²SCAN": {"on_each_member's_sign": {"agree": 4, "disagree": 0}, "on_each_pair's_order": {"agree": 0, "disagree": 0, "too_close_to_tell": 6}, "mean_difference": -0.0477, "mean_absolute_difference_as_percent_of_the_mean_size": 4.9, "mean_absolute_difference_in_changes_between_members_as_percent_of_their_mean_size": null}}}, {"quantity": "the adsorption energy over half a molecule, in eV", "methods_and_checks": ["Plane-wave DFT in VASP, for perfect, free-standing cuts through the crystal, relaxed in r²SCAN, and scaled to each other method's lattice. The cover has one atom in every 2 repeats of the bare film, or 9.0 per nm². It's perfectly ordered, so it changes the bands but scatters nothing. Its atoms lie 2.5 Å apart, in rows that are 4.4 Å apart and run at 60° to [10-1] and 30° to [1-21]. Sizes are nominal. The ballistic conductance counts the open channels at 300 K, and isn't a resistivity. It hasn't been checked against measurements."], "members": [{"member": "0.62 nm, of Cu6F", "r²SCAN": -2.95, "PBEsol": -2.68, "RPBE": -2.44}, {"member": "1.24 nm, of Cu12F", "r²SCAN": -2.96, "PBEsol": -2.69, "RPBE": -2.44}, {"member": "1.86 nm, of Cu18F", "r²SCAN": -2.95, "PBEsol": -2.68, "RPBE": -2.44}, {"member": "3.10 nm, of Cu30F", "r²SCAN": -2.97, "PBEsol": -2.7, "RPBE": -2.46}], "agreement": {"margin": 0.03, "all methods": {"on_each_member's_sign": {"agree": 4, "disagree": 0}, "on_each_pair's_order": {"agree": 0, "disagree": 0, "too_close_to_tell": 6}}, "PBEsol against r²SCAN": {"on_each_member's_sign": {"agree": 4, "disagree": 0}, "on_each_pair's_order": {"agree": 0, "disagree": 0, "too_close_to_tell": 6}, "mean_difference": 0.27, "mean_absolute_difference_as_percent_of_the_mean_size": 9.1, "mean_absolute_difference_in_changes_between_members_as_percent_of_their_mean_size": null}, "RPBE against r²SCAN": {"on_each_member's_sign": {"agree": 4, "disagree": 0}, "on_each_pair's_order": {"agree": 0, "disagree": 0, "too_close_to_tell": 6}, "mean_difference": 0.513, "mean_absolute_difference_as_percent_of_the_mean_size": 17.3, "mean_absolute_difference_in_changes_between_members_as_percent_of_their_mean_size": null}}}]}